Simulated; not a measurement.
{"formula": "Ba6Tc2ON6", "space_group": "R-3", "property": "magnetic ground state among collinear orders", "method": {"name": "r²SCAN", "program": "dft", "known_error": "On metals with no moment on V to Ni or in an f shell in our tests, it told rightly whether a magnet has a net moment or is an antiferromagnet in 4 of 7, gave moments to 7 of 18 that have no magnetic order, and made weak magnets' moments several times too large. Its competing phases and elements may have used any of our builds. Put on one zero, their energies agreed within 0.13 meV per atom in nine of ten, but about one magnetic run in fifty ended in another state."}, "notes": ["The moments are spins alone, and a site's is that within a sphere whose radius is about 0.4 of its atom's shortest bond.", "The polarisation is averaged over about 0.1 eV.", "r²SCAN can give a metal moments that are too large, or that the real one lacks, and can choose the wrong order."], "caution": "Some of these results are doubtful; see the notes after them.", "structure": {"cell": {"a": 8.12, "c": 17.305}, "sites": [["Ba", "18f", 0.0162, 0.4296, 0.7489], ["Tc", "6c", 0, 0, 0.2509], ["O", "3a", 0, 0, 0], ["N", "18f", 0.0052, 0.2246, 0.2481]], "relaxed_in": "r²SCAN", "starting_structure": "a guess, made by putting other elements into another crystal's structure, and relaxing or resizing it with learned potentials"}, "values": {"magnetic_order": "ferromagnetic", "kind_of_order_is_decided_in_this_method": true, "net_moment_μB_per_formula_unit": 2.0, "magnetisation_T": 0.071, "site_moments_μB": {"Ba": 0.03, "Tc": 0.18, "O": 0.03, "N": [0.05, 0.0]}, "spin_polarisation_at_fermi_level_percent": 98, "whole_band_gap_of_the_insulating_spin_eV": 1.84, "list_of_orders": [{"order": "parallel spins", "energy_meV_per_magnetic_atom": 0}, {"order": "spins opposed in all of the Tc–Tc pairs at 5.47 Å and 1/3 at 5.50 Å", "energy_meV_per_magnetic_atom": 5.8}, {"order": "parallel spins (0.1 μB on Tc)", "energy_meV_per_magnetic_atom": 18.6}]}, "ground_state": {"method": "r²SCAN", "program": "dft", "energy_above_hull_meV_per_atom": 3}, "notes_on_the_results": {"notes": ["By their coarse meshes of k-points, the list's energies can be several meV off.", "This is the lowest state found from 18 collinear starts. The list's distances and energies, per Tc, are from rougher runs with fewer k-points, on one structure close to the final one. With the two compared states relaxed and with the full k-points, the best other state lies 5.7 meV per Tc higher. Most of the moment lies outside the spheres of the atoms that count as magnetic, so these energies aren't couplings between those atoms' spins.", "A distortion to a lower symmetry strains the crystal by up to 0.3% and shifts atoms by up to 0.02 Å, which is averaged out in the structure that is given. Before that averaging, Tc has 3 N (2 at 1.80 and 1 at 1.82 Å).", "The ground state's Fermi level lies about 0.9 eV above a gap of about 0.8 eV, with 2 electrons between them for every 15 atoms. It is a half-metal, with its gap in the minority spin."]}}